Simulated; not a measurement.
{"formula": "Fr4CrS4", "space_group": "P4_2/nmc", "property": "relaxed structure and formation energy", "method": {"name": "r²SCAN+rVV10", "program": "dft", "known_error": "On compounds with a large volume per atom in our tests, it missed measured formation enthalpies by 0.06 eV per atom and volumes by 1.7% on average."}, "notes": ["DFT took every step of the relaxation. No distortion of lower symmetry was looked for, except any that an order of spins or orbitals brings, so the crystal may be unstable against one.", "The values with spin–orbit coupling rest on a further run, with no atom moved and the spins started along c. All the others leave it out.", "The hull is built from a list of measured and predicted phases of these elements, in the same method. Most of those were relaxed by a learned potential and then loosely by DFT, which in a few left the potential's cell as it was.", "Our list of phases has no other structure of this formula, so none was compared.", "Nearly all the compounds of Fr from which the hull is built are copies of like elements' compounds, so a missing competing phase is likelier than usual.", "Francium has no stable isotope, so this crystal is radioactive.", "Its gap is called direct or indirect in the zone of the magnetic cell, which is twice as large as the crystal's primitive cell and folds its bands.", "Without a U, the gap in r²SCAN+rVV10 of a compound with moments on an open d shell can be several times too narrow.", "r²SCAN+rVV10 can choose the wrong magnetic order, or give one to a crystal that really has none."], "caution": "Some of these results are doubtful; see the notes after them.", "values": {"formation_energy_eV_per_atom": -1.215, "energy_above_hull_meV_per_atom": 0, "band_gap_eV": 1.23, "gap_is_direct": false, "least_direct_gap_eV": 1.31, "density_g_per_cm3": 5.32, "volume_Å3_per_atom": 37.16, "magnetic_order": "antiferromagnetic", "kind_of_order_is_decided_in_this_method": false, "net_moment_μB_per_formula_unit": 0.0, "formation_energy_with_spin_orbit_eV_per_atom": -1.22, "band_gap_with_spin_orbit_eV": 1.23, "dimensions_of_bonding": 3, "is_polar": false, "nearest_neighbours_Å": {"Cr–S": 2.2, "Fr–S": 3.56}, "neighbours": {"Fr": "6 S (3 at 3.56, 2 at 3.63 and 1 at 3.90 Å) and 1 Cr at 3.76 Å", "Cr": "4 S at 2.20 Å [CrS₄ tetrahedron]", "S": "1 Cr at 2.20 Å and 6 Fr (3 at 3.56, 2 at 3.63 and 1 at 3.90 Å)"}, "lowest_mixture_of_other_formulas": [{"formula": "Fr3CrS4", "space_group": "Pnma", "share_of_atoms": 0.444, "formation_energy_eV_per_atom": -1.161, "structure_is_by_analogy": true}, {"formula": "Fr2S", "space_group": "Pnma", "share_of_atoms": 0.389, "formation_energy_eV_per_atom": -1.187, "structure_is_by_analogy": true}, {"formula": "FrCr3S5", "space_group": "C2/m", "share_of_atoms": 0.167, "formation_energy_eV_per_atom": -1.174, "structure_is_by_analogy": true}], "energy_above_that_mixture_meV_per_atom": -42}, "structure": {"origin_choice": 2, "cell": {"a": 9.619, "c": 7.229}, "sites": [["Fr", "8g", 0.25, 0.0352, 0.606], ["Cr", "2a", 0.75, 0.25, 0.75], ["S", "8g", 0.25, 0.5601, 0.0813]], "relaxed_in": "r²SCAN+rVV10", "before_relaxation": {"source": "a guess, made by putting other elements into another crystal's structure, with its cell estimated from like compounds, by learned potentials and a fit to DFT's volumes", "space_group": "P4_2/nmc", "origin_choice": 2, "cell": {"a": 9.705, "c": 7.356}, "sites": [["Fr", "8g", 0.25, 0.0306, 0.5986], ["Cr", "2a", 0.75, 0.25, 0.75], ["S", "8g", 0.25, 0.5566, 0.0818]]}}, "notes_on_the_results": {"notes": ["The formation energy is relative to bcc Fr (a calculated form, as the solid has never been made), antiferromagnetic bcc Cr and orthorhombic S₈.", "The relaxed crystal is itself among the listed phases, one built by analogy with a form of Cs₄CrS₄.", "The magnetic order is undecided, since the lowest states are too close to rank with confidence. The spins lie 7.2 Å or more apart and hardly couple, so they would be paramagnetic at all but the lowest temperatures.", "The gap depends on the order: in r²SCAN+rVV10 and on the same k-points, another state, with a net moment of 2.0 μB per formula unit, has a gap that is 0.12 eV narrower."]}, "run_times": {"relaxation_and_ground_state": ["r²SCAN+rVV10 single point, 5 runs (18 atoms): from 57 s (8 k-points, light settings) to 2.9 min (3×3×3 k-mesh, spin-polarised) on 4 vCPUs (Intel Xeon), summing to 8.1 min.", "r²SCAN+rVV10 single point, 2 runs (36 atoms, spin-polarised, light settings): 45 s (4 k-points) and 54 s (6 k-points) on 16 vCPUs (Intel Xeon).", "r²SCAN+rVV10 relaxation, 4 runs (spin-polarised): from 2.0 min (18 atoms, 54 k-points, 2 steps) to 5.9 min (36 atoms, 32 k-points, 2 steps) on 16 vCPUs (Intel Xeon), summing to 13 min.", "r²SCAN+rVV10 single point with band energies, 3 runs (36 atoms, spin-polarised): from 1.8 min (4 k-points, bands at 11 k-points) to 11 min (32 k-points, bands at 64 k-points) on 16 vCPUs (Intel Xeon), summing to 21 min.", "r²SCAN+rVV10+SOC single point with band energies (36 atoms, 4 k-points, bands at 11 k-points): 32 min on 16 vCPUs (Intel Xeon).", "Together these used 19 vCPU-hours."]}}